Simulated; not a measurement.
{"formula": "Y4FeB14", "space_group": "P4/mnc", "property": "magnetic ground state among collinear orders", "method": {"name": "r²SCAN", "program": "dft", "known_error": "On metals of V to Ni other than oxides and halides in our tests, it told rightly whether a magnet has a net moment or is an antiferromagnet in 82 of 96, made strong magnets' net moments 14% too large on average, and gave moments to 13 of 22 that have no magnetic order. Its competing phases and elements may have used any of our builds. Put on one zero, their energies agreed within 0.13 meV per atom in nine of ten, but about one magnetic run in fifty ended in another state."}, "notes": ["The moments are spins alone, and a site's is that within a sphere whose radius is about 0.4 of its atom's shortest bond.", "Plain r²SCAN's moments in the antiferromagnetic metals that we tested were about right where the measured ones are large, but 1 to 2 μB too high where those are about 2 μB or less. Plain r²SCAN also gives moments, small or large, to many metals that have no magnetic order."], "caution": "Some of these results are doubtful; see the notes after them.", "values": {"magnetic_order": "antiferromagnetic", "kind_of_order_is_decided_in_this_method": false, "net_moment_μB_per_formula_unit": 0.0, "site_moments_μB": {"Fe": [0.6, -0.6]}, "list_of_orders": [{"order": "the ground state's order (spins opposed in half of the Fe–Fe pairs at 6.34 Å and none at 7.21 Å)", "energy_meV_per_magnetic_atom": -4.5}, {"order": "parallel spins (0.7 μB on Fe)", "energy_meV_per_magnetic_atom": 0}, {"order": "spins opposed in half of the Fe–Fe pairs at 6.34 Å and 3/4 at 7.21 Å", "energy_meV_per_magnetic_atom": 4.6}, {"order": "spins opposed in half of the Fe–Fe pairs at 6.34 Å and half at 7.21 Å", "energy_meV_per_magnetic_atom": 13.1}, {"order": "spins opposed in all of the Fe–Fe pairs at 6.34 Å and none at 7.21 Å (0.3 μB on Fe)", "energy_meV_per_magnetic_atom": 19.7}]}, "structure": {"cell": {"a": 7.21, "c": 7.552}, "sites": [["Y", "8h", 0.1919, 0.3287, 0], ["Fe", "2a", 0, 0, 0], ["B", "4e", 0, 0, 0.3885], ["B", "8g", 0.0872, 0.5872, 0.25], ["B", "16i", 0.0381, 0.8265, 0.2307]], "relaxed_in": "r²SCAN", "starting_structure": "a guess, made by putting other elements into another crystal's structure, and relaxing or resizing it with learned potentials"}, "ground_state": {"method": "r²SCAN", "program": "dft", "energy_above_hull_meV_per_atom": 0}, "notes_on_the_results": {"notes": ["By their coarse meshes of k-points, the list's energies can be several meV off.", "The magnetic order is undecided, since the lowest states are too close to rank with confidence. One of them has a net moment of 0.8 μB per formula unit, and the values are for another. Spins are opposed in half of the Fe–Fe pairs at 6.34 Å and in none at 7.21 Å. The spins form (001) layers 3.8 Å apart, two up and two down.", "This is the lowest state found from ten collinear starts. The list's distances and energies, per Fe, are from rougher runs with fewer k-points, on the structure relaxed from parallel spins. With the full k-points, and relaxed only where that promised a gain, this state lies 3.5 meV per Fe below parallel spins. Relaxing this order promised next to no gain, so its structure is the one to which the parallel start relaxed. The list leaves out further states, from +16.0 up."]}}